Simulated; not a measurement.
{"formula": "Ca2RhRuO6", "space_group": "P2_1/c", "property": "magnetic ordering temperature, exchange couplings and magnons", "method": {"name": "r²SCAN fit to collinear orders' energies, with a classical Monte Carlo", "program": "The DFT code and UppASD 6.0.2", "known_error": "On insulators in our tests, it came within a quarter of the measured ordering temperature for 8 of 17, and was mostly too high."}, "notes": ["The couplings are from the energies of collinear orders, with the relaxed crystal held. 18 runs were made, in cells of up to 40 atoms. The k-meshes have 45 to 90 points.", "The Curie–Weiss temperature is much rougher than an ordering temperature, and can have the wrong sign where couplings compete.", "A coupling's neighbours are the number of such pairs that an atom of its first site has, on average.", "With the same couplings, quantum spins S would have mean-field and Curie–Weiss temperatures (S + 1)/S times as large as these classical ones.", "The remaining notes are on the crystal's structure and ground state.", "r²SCAN can choose the wrong magnetic order, or give one to a crystal that really has none."], "caution": "The crystal's structure or ground state is in some doubt; see the notes after the results.", "structure": {"cell": {"a": 5.335, "b": 5.548, "c": 9.29, "beta": 124.59}, "sites": [["Ca", "4e", 0.2317, 0.0624, 0.7487], ["Rh", "2a", 0, 0, 0], ["Ru", "2d", 0.5, 0, 0.5], ["O", "4e", 0.151, 0.1944, 0.4515], ["O", "4e", 0.2571, 0.706, 0.448], ["O", "4e", 0.354, 0.0282, 0.2541]], "relaxed_in": "r²SCAN", "starting_structure": "a guess, made by putting other elements into another crystal's structure, and relaxing or resizing it with learned potentials"}, "values": {"curie_temperature_K": 63, "mean_field_temperature_K": 87, "curie_weiss_temperature_K": 87, "model_keeps_the_order": true, "magnon_bandwidth_meV": 27, "spin_wave_stiffness_meV_Å2": 55, "exchange_stiffness_pJ_per_m": 0.58, "mean_spins_with_what_they_induce_μB": {"Ru": 3.0}, "chief_couplings": [{"pair": "Ru–Ru", "distance_Å": 5.34, "neighbours": 2, "J_meV": 2.59}, {"pair": "Ru–Ru", "distance_Å": 5.41, "neighbours": 4, "J_meV": 2.57}, {"pair": "Ru–Ru", "distance_Å": 5.44, "neighbours": 4, "J_meV": 2.44}, {"pair": "Ru–Ru", "distance_Å": 5.55, "neighbours": 2, "J_meV": 1.21}, {"pair": "Ru–Ru", "distance_Å": 7.65, "neighbours": 2, "J_meV": -0.76}, {"pair": "Ru–Ru", "distance_Å": 7.7, "neighbours": 2, "J_meV": -1.81}]}, "ground_state": {"method": "r²SCAN", "program": "dft", "energy_above_hull_meV_per_atom": 0, "magnetic_order": "ferromagnetic"}, "notes_on_the_results": {"notes": ["They are fitted to E = −Σ J e·e over pairs of unit vectors, so a positive J favours parallel spins. There are 7 couplings, out to 9.3 Å, which take in those of longer bonds. Of the couplings, 1 is too small to tell from none, and taken as none. The fit has no separate term for 2 bonds within that reach, the shortest at 7.70 Å, so their couplings are either missing or taken in by others. The fit misses the energies by 0.38 meV per spin, where those energies span 20 meV per spin. So large a misfit could hide weak couplings that matter, so the results are rough.", "All of one atom's couplings add up to: Ru +22.5 meV.", "In the model this order is stable against every small turn, so no spiral, canting or other order lies lower.", "The magnons are from linear spin-wave theory without anisotropy. Their stiffness is the geometric mean of three principal values that run from 39 to 68 meV Å².", "The remaining notes are on the crystal's structure and ground state.", "Without a U, the gap in r²SCAN of a compound with moments on an open d shell can be several times too narrow.", "The ground state leaves out spin–orbit coupling, which is strong on Ru, and can change or remove the moments, and with them the order and any gap."]}, "run_times": {"this_property": ["r²SCAN single point, 18 runs (spin-polarised): from 10 s (20 atoms, 90 k-points) to 39 s (40 atoms, 48 k-points) on 16 vCPUs (AMD EPYC), summing to 7.3 min.", "UppASD, classical Heisenberg Monte Carlo temperature scan with the model's ground state and spin waves (2 spins and 16 couplings per cell, supercells of some thousands of spins): 21 s on 16 vCPUs (AMD EPYC).", "Together these used 2.0 vCPU-hours."]}}